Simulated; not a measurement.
{"material": "amorphous Ge₃₉S₃₆.₆Se₂₄.₄", "family": "chalcogenide glasses", "design": {"Ge": 39, "As": 0, "Sb": 0, "Si": 0, "Ga": 0, "chalcogens": {"S": 60, "Se": 40}}, "nominal_atomic_percent": {"Ge": 39, "S": 36.6, "Se": 24.4}, "method": "One small cell of this glass, which a learned potential quenched from the melt. r²SCAN-D3 in the DFT code relaxed the atoms without spin, in a cell whose volume the potential had set, and HSE06 was run on the result. A gap lies between a cell's highest filled and lowest empty levels at Γ. The gap without tail states leaves about four orbitals per hundred atoms out of each band. The formation energy is from the elements' crystals, with no correction. The quench is many orders of magnitude faster than any real melt's, and the glass has no hydrogen or pores, so a deposited film may be denser or lighter. This composition may crystallise or unmix when it is really melted. In tests r²SCAN-D3 lowered the potential's resting cells by 20 to 75 meV/atom, so the potential's structures are approximate.", "check_against_measurements": "None of these values has been checked against measurements.", "atoms_in_the_cell": {"Ge": 32, "S": 30, "Se": 20}, "shows_crystalline_order": false, "formation_energy_ev_per_atom": -0.245, "r2scan_gap_ev": 1.351, "r2scan_gap_without_tail_states_ev": 2.062, "hse06_gap_ev": 1.817, "hse06_gap_without_tail_states_ev": 2.606, "relaxation": {"converged": true, "steps": 7, "energy_change_ev": -1.461, "largest_force_left_ev_per_angstrom": 0.059}, "structure_from_the_learned_potential": {"cubic_cell_side_angstrom": 13.127, "positions_angstrom": {"Ge": [[9.846, 0.91, 1.182], [0.979, 6.059, 11.762], [7.089, 12.379, 7.692], [2.385, 4.349, 12.895], [7.843, 12.399, 3.89], [7.841, 5.557, 9.094], [6.024, 9.332, 1.241], [11.669, 10.259, 6.176], [11.914, 3.56, 11.597], [4.838, 2.273, 5.49], [3.011, 6.068, 6.807], [4.792, 7.875, 9.399], [5.691, 2.391, 1.711], [0.402, 6.42, 4.437], [3.465, 8.308, 11.997], [4.067, 11.996, 1.92], [8.816, 5.889, 4.751], [10.725, 0.943, 6.132], [2.629, 3.796, 9.377], [2.842, 4.45, 3.452], [1.601, 10.041, 4.233], [11.403, 11.653, 12.099], [4.268, 0.916, 11.808], [3.852, 0.954, 7.484], [9.583, 3.885, 7.371], [8.479, 7.495, 1.809], [8.267, 2.693, 10.965], [11.5, 8.597, 3.166], [4.582, 11.297, 5.608], [1.173, 0.601, 12.543], [10.31, 10.812, 8.878], [0.205, 12.617, 1.502]], "S": [[11.978, 5.766, 12.345], [4.208, 4.565, 7.983], [12.573, 10.716, 0.639], [5.656, 0.574, 8.813], [10.106, 9.173, 7.361], [3.752, 1.109, 1.069], [2.797, 2.487, 4.471], [4.332, 6.45, 11.078], [10.004, 3.902, 5.215], [8.281, 0.332, 6.112], [7.485, 4.924, 11.169], [1.269, 8.302, 11.664], [10.033, 5.692, 8.602], [3.233, 8.078, 7.791], [10.477, 8.294, 1.226], [11.69, 0.749, 2.396], [8.339, 1.278, 2.803], [3.713, 3.299, 11.33], [7.36, 3.874, 7.678], [6.146, 11.5, 0.818], [8.64, 5.405, 2.463], [12.345, 0.315, 11.198], [4.529, 9.744, 10.651], [0.615, 9.399, 6.166], [0.99, 5.284, 9.613], [6.313, 10.49, 6.784], [0.697, 4.777, 2.933], [11.26, 6.916, 4.608], [3.802, 9.583, 4.393], [11.315, 9.939, 10.667]], "Se": [[3.945, 6.18, 4.63], [9.26, 12.157, 12.995], [2.88, 11.95, 7.074], [10.659, 2.058, 8.333], [0.584, 2.828, 0.345], [9.816, 2.999, 13.052], [1.843, 1.745, 8.565], [3.739, 8.647, 1.197], [5.278, 13.091, 4.107], [0.752, 5.439, 6.612], [6.541, 1.657, 12.571], [1.326, 12.329, 3.637], [7.156, 8.804, 3.292], [8.367, 11.898, 9.621], [11.92, 12.169, 7.613], [4.129, 4.657, 1.418], [10.825, 10.703, 4.026], [0.754, 8.453, 2.615], [7.243, 7.887, 12.941], [6.947, 7.67, 8.457]]}}, "structure_relaxed_by_dft": {"cubic_cell_side_angstrom": 13.127, "positions_angstrom": {"Ge": [[9.814, 0.946, 1.173], [0.961, 5.983, 11.837], [7.046, 12.456, 7.594], [2.327, 4.269, 12.988], [7.834, 12.39, 3.847], [7.912, 5.515, 9.168], [6.1, 9.344, 1.154], [11.682, 10.331, 6.132], [11.922, 3.53, 11.7], [4.765, 2.304, 5.237], [2.951, 5.77, 6.887], [4.801, 7.751, 9.35], [5.686, 2.392, 1.737], [0.715, 6.637, 4.642], [3.525, 8.267, 11.932], [4.057, 11.93, 1.863], [9.05, 6.003, 4.741], [10.66, 1.005, 6.122], [2.628, 3.632, 9.507], [2.742, 4.425, 3.462], [1.465, 10.15, 4.166], [11.383, 11.749, 12.115], [4.267, 0.839, 11.871], [3.84, 1.025, 7.305], [9.665, 3.969, 7.351], [8.452, 7.486, 1.791], [8.312, 2.686, 11.096], [11.533, 8.663, 3.129], [4.441, 11.243, 5.6], [1.227, 0.579, 12.493], [10.266, 10.878, 8.839], [0.172, 12.693, 1.452]], "S": [[12.023, 5.752, 12.504], [4.218, 4.374, 8.121], [12.634, 10.754, 0.518], [5.6, 0.58, 8.719], [10.207, 9.205, 7.371], [3.775, 1.06, 1.101], [2.665, 2.404, 4.315], [4.408, 6.4, 11.091], [10.151, 3.987, 5.207], [8.177, 0.449, 6.006], [7.607, 4.931, 11.253], [1.3, 8.168, 11.761], [10.08, 5.769, 8.607], [3.161, 7.813, 7.834], [10.397, 8.467, 1.262], [11.63, 0.763, 2.427], [8.313, 1.326, 2.792], [3.739, 3.287, 11.46], [7.452, 3.887, 7.699], [6.086, 11.523, 0.76], [8.705, 5.43, 2.496], [12.347, 0.404, 11.241], [4.452, 9.687, 10.488], [0.6, 9.484, 6.148], [0.894, 4.977, 9.797], [6.265, 10.544, 6.679], [0.745, 5.053, 2.868], [11.392, 7.08, 4.664], [3.647, 9.546, 4.404], [11.175, 10.041, 10.666]], "Se": [[4.053, 5.946, 4.768], [9.232, 12.187, 13.003], [2.747, 12.028, 6.958], [10.762, 2.126, 8.269], [0.577, 2.762, 0.436], [9.799, 3.081, 0.07], [1.955, 1.547, 8.725], [3.825, 8.601, 1.104], [5.214, 12.999, 4.103], [0.784, 5.009, 6.603], [6.569, 1.684, 12.653], [1.205, 12.429, 3.669], [7.067, 8.779, 3.251], [8.269, 11.877, 9.526], [11.849, 12.25, 7.569], [4.095, 4.642, 1.428], [10.859, 10.788, 3.996], [0.712, 8.709, 2.454], [7.378, 7.969, 12.85], [6.994, 7.612, 8.507]]}}, "run_times": ["a learned potential's quench at 0.5 K/ps in LAMMPS, 4 melts to a run, 4 runs (401 to 402 atoms): 4,900 to 5,029 s each on 4 vCPUs (Intel Xeon).", "a learned potential's quench of 6 small cells in LAMMPS (79 atoms): 337 s on 4 vCPUs (AMD EPYC).", "r²SCAN-D3 relaxation, 6 runs (79 to 82 atoms): 38 to 226 s each on 16 vCPUs (AMD EPYC, Intel Xeon).", "r²SCAN-D3 single point, 6 runs (79 to 82 atoms): 7 to 21 s each on 16 vCPUs (AMD EPYC).", "HSE06 single point, 6 runs (79 to 82 atoms): 22 to 35 s each on 16 vCPUs (AMD EPYC)."]}